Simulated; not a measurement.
{"formula": "Cs6OsP4", "space_group": "P6_3mc", "property": "magnetic ground state among collinear orders", "method": {"name": "r²SCAN+rVV10", "program": "dft", "known_error": "On metals with no moment on V to Ni or in an f shell in our tests, it told rightly whether a magnet has a net moment or is an antiferromagnet in 4 of 7, gave moments to 7 of 18 that have no magnetic order, and made weak magnets' moments several times too large. Its competing phases and elements may have used any of our builds. Put on one zero, their energies agreed within 0.13 meV per atom in nine of ten, but about one magnetic run in fifty ended in another state."}, "notes": ["The moments are spins alone, and a site's is that within a sphere whose radius is about 0.4 of its atom's shortest bond.", "A label such as P1 counts that element's sites, in the structure's order.", "The values with spin–orbit coupling rest on a further run, with no atom moved and the spins started along c. All the others leave it out.", "The magnetic orders were compared without spin–orbit coupling, which is strong on Os, and can change which is lowest.", "r²SCAN+rVV10 can give a metal moments that are too large, or that the real one lacks, and can choose the wrong order."], "caution": "Some of these results are doubtful; see the notes after them.", "values": {"magnetic_order": "antiferromagnetic", "kind_of_order_is_decided_in_this_method": true, "net_moment_μB_per_formula_unit": 0.0, "site_moments_μB": {"Os": [0.5, -0.5], "P1": [0.04, -0.04], "P2": [0.04, -0.04]}, "with_spin_orbit": {"sizes_of_spin_moments_μB": {"Os": 0.47}}, "without_it_on_the_same_k_points": {"sizes_of_spin_moments_μB": {"Os": 0.5}}, "list_of_orders": [{"order": "the ground state's order (spins opposed in half of the Os–Os pairs at 7.51 Å)", "energy_meV_per_magnetic_atom": -19.2}, {"order": "spins opposed in all of the Os–Os pairs at 7.51 Å", "energy_meV_per_magnetic_atom": -6.1}, {"order": "spins opposed in 2/3 of the Os–Os pairs at 7.51 Å", "energy_meV_per_magnetic_atom": -5.8}, {"order": "spins opposed in 1/3 of the Os–Os pairs at 7.51 Å", "energy_meV_per_magnetic_atom": -0.2}, {"order": "parallel spins", "energy_meV_per_magnetic_atom": 0}]}, "structure": {"cell": {"a": 10.638, "c": 8.591}, "sites": [["Cs", "6c", 0.1441, 0.8559, 0], ["Cs", "6c", 0.4627, 0.5373, 0.3109], ["Os", "2b", "1/3", "2/3", 0.7087], ["P", "2b", "1/3", "2/3", 0.9713], ["P", "6c", 0.2173, 0.7827, 0.6266]], "relaxed_in": "r²SCAN+rVV10", "starting_structure": "a guess, made by putting other elements into another crystal's structure, and relaxing or resizing it with learned potentials"}, "ground_state": {"method": "r²SCAN+rVV10", "program": "dft", "energy_above_hull_meV_per_atom": 26}, "notes_on_the_results": {"notes": ["By their coarse meshes of k-points, the list's energies can be several meV off.", "Spins are opposed in half of the Os–Os pairs at 7.49 Å and in all at 8.59 Å. The spins form (101) layers 1.1 to 5.2 Å apart, two up and two down.", "This is the lowest state found from six collinear starts. The list's distances and energies, per Os, are from rougher runs with fewer k-points, on the structure relaxed from parallel spins. With the two compared states relaxed and with the full k-points, this state lies 23 meV per Os below parallel spins. The list leaves out the state without moments, which lies at +45."]}}